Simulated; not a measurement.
{"material": "P4₂/mnm TaO₂(100) on P6₃/mmc WSe₂(0001)", "family": "metals on semiconductors and insulators", "design": {"substrate": "WSe2", "film": "TaO2", "fit": 1}, "method": "One abrupt interface between two stoichiometric slabs in vacuum, at 0 K, with the film strained to the substrate. Indices are on the axes of each space group's standard setting. Each crystal was relaxed beforehand in r²SCAN+rVV10 in VASP. The learned potential PET-MAD ranked its faces and endings, and with D3 chose the arrangement, and but for magnetic metals and some other magnets set the film's thinning and inner displacements and each slab's far face, which DFT holds as they are. r²SCAN+rVV10 in our DFT code (PAW, 480 eV, dipole correction) relaxed up to 6 Å on each side of the interface, and the same atoms of each slab alone, for up to three pairs of endings. The values are those of the pair with the highest work of separation less the cost of its two cuts, which is the potential's less what the bare slabs gain in DFT. Band edges are those of the unstrained bulk crystals in HSE06, plus any spin–orbit shift from r²SCAN in VASP, lined up by the atoms' potentials in each slab's middle, and followed to the interface along any field there.", "check_against_measurements": {"summary": "The barriers were compared with published measurements on 249 pairs, whatever face was measured and with a pair's two barriers related by its measured gap, and were 0.45 eV off for electrons and 0.53 for holes (root mean square), with the largest misses on wide gaps. Their differences between two substrates under one metal beat predicting none, though for electrons only narrowly without the gaps of over 5 eV, but those between two metals on one substrate didn't: they were 0.44 eV off against 0.38, though 70% of those measured at 0.2 eV or more had the right sign. The works were compared with those of 62 pairs, mostly from liquid drops on ceramics or glass and then raised by 28% (the median by which the solid metals' calculated surface energies exceed their liquids' measured surface tensions), and were 0.76 J/m² too high on average, most of all on nitrides, SiC and diamond, and their differences were worse than predicting none (1.04 against 0.54 J/m²). The dipole is unchecked. Where two metals' barriers were calculated to differ by 0.65 eV or more, the measured difference was typically a third of that, so a ranking of metals is the calculation's, and may not hold in real contacts. The 25 electron barriers that were calculated at 0.6 eV or less, with 1.5 eV or more for holes, were 0.5 eV too low on average. About a fifth of the library was added after this comparison: most of its magnets, ordered alloys and semimetals, every crystal of over 24 atoms, and those with Pr, Nd or a noble gas. Eleven electron barriers with those metals, seven of them Cr's, were then 0.77 eV off, or 0.43 without Cr on BN, which was 2.2 eV too low. Three more were stopped unfinished.", "properties": {"electron barrier": {"bar": "missed, with an error in a change of substrate of 0.63 eV, against a bar of 0.40 and 1.31 for predicting no change", "least_change_taken_as_resolved": "0.65 eV"}, "hole barrier": {"bar": "missed, with an error in a change of substrate of 0.80 eV, against a bar of 0.40 and 1.71 for predicting no change", "least_change_taken_as_resolved": "0.8 eV"}}, "failed": {"a barrier's change between two metals on one substrate": "an error of 0.44 eV, against a bar of 0.40 and 0.38 for predicting no change", "work of separation": "an error in a change of 1.04 J/m², against a bar of 0.45 and 0.54 for predicting no change"}}, "known_limit": "Against measurements of liquid metals on crystals with a gap, this method's works of separation did worse than predicting no change. They are those of ideal, clean faces, and can be many times the measured ones, above all on diamond, SiC and nitrides.", "warnings": ["Nothing tests how far the two crystals would react in time, or whether this interface could be grown. Other faces, endings or oxygen contents can give very different values."], "caution": "Some of these results are doubtful; see the notes after them.", "substrate": {"formula": "WSe2", "space_group": "P6_3/mmc", "lattice_lengths_A": [3.299, 3.299, 13.083], "face": "(0001)", "cells_in_the_ending": 1, "outer_planes_before_relaxing": "Se, W at 1.7 Å", "on_the_relaxed_bare_face": "each element's outermost atom lies at a depth of 0.0 Å for Se and 1.7 Å for W", "hse06_gap_eV": 1.42, "r2scan_rvv10_gap_without_spin_orbit_coupling_eV": 1.12, "spin_orbit_coupling_included": true, "bare_ionisation_energy_eV": 5.12, "bare_electron_affinity_eV": 3.7}, "film": {"formula": "TaO2", "space_group": "P4_2/mnm", "lattice_lengths_A": [4.948, 4.948, 2.853], "face": "(100)", "cells_in_the_ending": 1, "outer_planes_before_relaxing": "O, Ta at 1.1 Å, O at 2.1 Å, O at 2.5 Å", "on_the_relaxed_bare_face": "each element's outermost atom lies at a depth of 0.0 Å for O and 1.0 Å for Ta", "note": "The lattice lengths are the unstrained crystal's, and the bare levels the strained film's.", "bare_work_function_eV": 4.32}, "fit": "2 cells of TaO₂(100) on 3 of WSe₂(0001), with [01-1] along [1-100], in 28.3 Å² and 66 atoms; the film is strained by +0.1% and +0.0% in the plane and −0.1% along its normal", "values": {"electron_barrier_eV": 0.49, "hole_barrier_eV": 0.92, "work_of_separation_J_per_m2": 0.3, "shortest_distance_across_A": 3.07, "interface_dipole_eV": 0.12}, "standard_errors": {}, "definitions": {"electron_barrier_eV": "The substrate's conduction edge less the Fermi level.", "hole_barrier_eV": "The Fermi level less the substrate's valence edge.", "work_of_separation_J_per_m2": "The energy to part the interface into two relaxed slabs, with the film still strained.", "shortest_distance_across_A": "The shortest distance between an atom of the substrate and one of the film.", "interface_dipole_eV": "How far joining raises the film's levels against the substrate's, from where a common vacuum level puts them."}, "search": ["the learned potential PET-MAD, with D3's dispersion, relaxed 32 placings, and has a work of separation of 0.22 J/m² for this one", "WSe₂ ends, before relaxing and in one cell of its face, in Se, W at 1.7 Å", "TaO₂ ends, before relaxing and in one cell of its face, in O, Ta at 1.1 Å, O at 2.1 Å, O at 2.5 Å"], "other_endings": [], "bonding": "shortest distance across 3.07 Å (O–Se, the film's atom first); contacts within 1.17 times their covalent radii and 0.7 Å of both atoms' shortest: none", "structure": {"cell_A": [[0.0, 5.715, 0.0], [-4.949, -2.857, 0.0], [0.0, 0.0, 51.2]], "symbols": "Se W Se Se W Se Se W Se Se W Se Se W Se Se W Se Se W Se Se W Se Se W Se Se W Se Se W Se Se W Se O Ta O O Ta O O Ta O O Ta O O Ta O O Ta O O Ta O O Ta O O Ta O O Ta O", "substrate_atoms": 36, "positions_from_the_learned_potential_A": [[-1.64, 0.95, 6.58], [-3.3, 1.9, 8.24], [-1.65, 0.95, 9.9], [-3.3, 1.9, 13.22], [-1.65, 0.95, 14.89], [-3.3, 1.9, 16.55], [-1.65, 0.95, 19.76], [-3.3, 1.9, 21.43], [-1.65, 0.95, 23.09], [-1.64, 2.82, 26.31], [-4.94, -0.99, 27.97], [-1.63, 2.82, 29.63], [-3.29, 3.8, 6.58], [-4.95, -0.96, 8.24], [-3.3, 3.8, 9.9], [-0.0, 1.9, 13.22], [-3.3, -1.9, 14.89], [-0.0, 1.9, 16.55], [-3.3, -1.9, 19.76], [-0.0, 1.9, 21.43], [-3.3, -1.9, 23.09], [-3.29, -0.04, 26.31], [-1.64, 4.73, 27.97], [-3.29, -0.04, 29.63], [-4.94, 0.95, 6.58], [-1.65, 4.76, 8.24], [-4.95, 0.95, 9.9], [-1.65, 4.76, 13.22], [-0.0, 3.81, 14.89], [-1.65, 4.76, 16.55], [-0.0, 3.81, 19.76], [-1.65, 4.76, 21.43], [-0.0, 3.81, 23.09], [-4.94, 2.82, 26.31], [-3.29, 1.87, 27.97], [-4.94, 2.82, 29.61], [-0.78, 4.44, 44.62], [-4.68, 2.64, 43.37], [-4.07, -1.28, 42.62], [-4.01, 1.47, 42.04], [-4.68, -0.23, 40.98], [-2.87, -0.51, 39.99], [-0.42, 3.81, 39.58], [-4.67, 2.61, 38.51], [-3.99, -1.42, 37.5], [-4.0, 1.47, 37.07], [-4.57, -0.21, 36.05], [-2.83, -0.63, 35.01], [-0.32, 3.61, 34.37], [-4.62, 2.6, 33.77], [-3.59, 3.48, 32.37], [-3.25, 3.01, 44.62], [-2.21, 4.07, 43.37], [-1.6, 0.15, 42.62], [-1.54, 2.89, 42.04], [-2.2, 1.2, 40.98], [-0.4, 0.92, 39.99], [-2.9, 2.38, 39.58], [-2.2, 4.04, 38.51], [-1.51, -0.01, 37.49], [-1.51, 2.83, 36.99], [-2.28, 1.09, 36.04], [-0.37, 0.91, 35.11], [-2.73, 2.14, 34.39], [-2.2, 3.93, 33.62], [-1.24, -0.42, 32.64]], "relaxed_positions_A": [[-1.64, 0.95, 6.58], [-3.3, 1.9, 8.24], [-1.65, 0.95, 9.9], [-3.3, 1.9, 13.22], [-1.65, 0.95, 14.89], [-3.3, 1.9, 16.55], [-1.65, 0.95, 19.76], [-3.3, 1.9, 21.43], [-1.65, 0.95, 23.09], [-1.63, 2.93, 26.45], [-4.93, -0.88, 28.11], [-1.63, 2.93, 29.78], [-3.29, 3.8, 6.58], [-4.95, -0.96, 8.24], [-3.3, 3.8, 9.9], [0.0, 1.9, 13.22], [-3.3, -1.9, 14.89], [0.0, 1.9, 16.55], [-3.3, -1.9, 19.76], [0.0, 1.9, 21.43], [-3.3, -1.9, 23.09], [-3.28, 0.08, 26.45], [-1.64, 4.84, 28.11], [-3.29, 0.08, 29.78], [-4.94, 0.95, 6.58], [-1.65, 4.76, 8.24], [-4.95, 0.95, 9.9], [-1.65, 4.76, 13.22], [0.0, 3.81, 14.89], [-1.65, 4.76, 16.55], [0.0, 3.81, 19.76], [-1.65, 4.76, 21.43], [0.0, 3.81, 23.09], [-4.94, 2.93, 26.44], [-3.29, 1.98, 28.11], [-4.94, 2.93, 29.76], [-0.81, 4.42, 44.6], [-4.72, 2.62, 43.35], [-4.1, -1.3, 42.6], [-4.04, 1.45, 42.01], [-4.71, -0.25, 40.95], [-2.9, -0.53, 39.97], [-0.45, 3.79, 39.55], [-4.7, 2.59, 38.49], [-3.99, -1.46, 37.42], [-4.04, 1.4, 37.14], [-4.6, -0.22, 36.0], [-2.85, -0.63, 34.88], [-0.43, 3.41, 34.26], [-4.57, 2.35, 33.95], [-3.74, 3.5, 32.53], [-3.28, 2.99, 44.6], [-2.24, 4.05, 43.35], [-1.63, 0.13, 42.6], [-1.57, 2.87, 42.01], [-2.23, 1.18, 40.95], [-0.43, 0.9, 39.97], [-2.93, 2.36, 39.55], [-2.23, 4.02, 38.49], [-1.55, -0.03, 37.45], [-1.53, 2.82, 36.96], [-2.34, 1.07, 36.01], [-0.35, 0.73, 35.1], [-2.6, 2.2, 34.35], [-2.21, 3.98, 33.5], [-1.08, -0.57, 32.57]], "largest_force_eV_per_A": 0.074}, "notes_on_the_results": {"warnings": ["The joined cell has rearranged, moving an atom of Se in WSe₂ by 2.0 Å, and another search could end elsewhere.", "Alone, the slab of WSe₂ has rearranged, moving an atom of Se by 1.9 Å, much as in the joined cell. Its bare levels are that slab's, and the work is measured against it."]}, "run_times": ["structure search with the learned potential PET-MAD and D3 (66 atoms): 124 s on 16 vCPUs (Intel Xeon).", "r²SCAN+rVV10 potentials and edges of a bulk crystal in our DFT code (6 atoms): 6 s on 16 vCPUs (AMD EPYC).", "HSE06 band edges of a bulk crystal in our DFT code (6 atoms): 15 s on 16 vCPUs (AMD EPYC).", "r²SCAN+rVV10 relaxation of a slab in our DFT code, 3 runs (30 to 66 atoms): 65 to 453 s each on 16 vCPUs (AMD EPYC).", "r²SCAN+rVV10 single point of a slab in our DFT code, 3 runs (30 to 66 atoms): 42 to 186 s each on 16 vCPUs (AMD EPYC)."]}